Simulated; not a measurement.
{"formula": "Sc3O2F5", "space_group": "Pnma", "property": "orbital make-up of the electronic states", "method": {"name": "r²SCAN, with Löwdin's projections of the states", "program": "our DFT code", "known_error": "In our tests on 61 crystals, our DFT code and VASP agreed within 0.05 eV on a centre and 1 point on a share nine times in ten, but another choice of orbitals often changes a share by 10 to 60% of itself, and typically moves a centre by 0.1 eV, or by 0.3 for an early metal's d and 0.7 for a metal's p."}, "notes": ["Our DFT code projects the states on free atoms' orbitals, made orthogonal by Löwdin's method, and our own script averages over energy, so counts and shares are approximate.", "A shell's centre is the mean energy of the middle 80% of its filled states, over all its element's atoms, and its marks are the means around their 10% and 90% points. Its count includes its share of the bonds, so a formally empty shell has one too.", "What a shell has below the lowest energy that is counted, as in the 2s bands of N, O and F, is left out, so its count can be short.", "Energies are from the valence-band top, and states are counted down to −12 eV. A shell may have gaps between its marks, so its centre is a mean and needn't be a level. Weight in a distant band can pull a mark far out, and the centre too.", "The shares of the highest filled and the lowest empty state are means over any states that are degenerate with them. Those within 0.3 eV can differ, since a flatter band nearby can outweigh that state.", "The rest of the states lies in shells that aren't named, such as most elements' outer s, or in no orbital, as between the atoms. Most metals' empty p shells aren't projected on, so their neighbours' counts and shares take in part of that weight.", "The d shell of Sc is wide enough to take in part of the neighbours' states, so its weight in the filled states can be too high.", "The remaining notes are on the crystal's structure and ground state.", "The gap of a halide in r²SCAN is typically 25 to 35% too narrow, by our tests."], "values": {"filled_shells": {"Sc 3d": {"electrons_per_atom": 1.1, "centre_eV": -2.9, "lower_mark_eV": -4.8, "upper_mark_eV": -0.7}, "O 2p": {"electrons_per_atom": 4.9, "centre_eV": -1.29, "lower_mark_eV": -3.2, "upper_mark_eV": -0.3}, "F 2p": {"electrons_per_atom": 5.6, "centre_eV": -3.39, "lower_mark_eV": -4.8, "upper_mark_eV": -1.8}}, "shares_within_0.3_eV_of_the_valence_band_top_percent": {"O 2p": 85, "Sc 3d": 7, "F 2p": 6, "the rest": 2}, "shares_within_0.3_eV_of_the_conduction_band_bottom_percent": {"Sc 3d": 93, "F 2p": 3, "O 2p": 1, "the rest": 3}, "shares_of_the_highest_filled_state_percent": {"O 2p": 87, "Sc 3d": 6, "F 2p": 6, "the rest": 2}, "shares_of_the_lowest_empty_state_percent": {"Sc 3d": 96, "F 2p": 2, "the rest": 2}}, "structure": {"cell": {"a": 5.263, "b": 16.363, "c": 4.972}, "sites": [["Sc", "4c", 0.2359, 0.25, 0.0466], ["Sc", "8d", 0.1672, 0.097, 0.4578], ["O", "8d", 0.0408, 0.6691, 0.7991], ["F", "4c", 0.0983, 0.25, 0.6537], ["F", "8d", 0.1215, 0.5159, 0.7155], ["F", "8d", 0.1642, 0.6225, 0.3189]], "relaxed_in": "r²SCAN", "starting_structure": "a guess, made by putting other elements into another crystal's structure, and relaxing or resizing it with learned potentials"}, "ground_state": {"method": "r²SCAN", "program": "our DFT code", "energy_above_hull_meV_per_atom": 3, "magnetic_order": "none"}, "run_times": {"this_property": ["Our DFT code, r²SCAN single point with density of states (40 atoms, 75 k-points, 484-point k-mesh for the density of states): 65 s on 16 vCPUs (AMD EPYC)."]}}